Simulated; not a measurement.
{"series": "Thermal ALD from Ni(acac)2 and Al(CH3)3 and then H2", "what_changes": "the film or its face", "about": "These values are gathered from the members' own records, and the series may have further members that aren't given here. A pair of members is compared in the methods that have both. The methods disagree on it if two put it in opposite orders, each by more than any stated margin, and it's otherwise too close to tell if one is within that margin. Signs are counted likewise. A percentage is null where the mean size is within the margin. Agreement between methods doesn't show that they're right.", "quantities": [{"quantity": "the lowest temperature at which one dose of the precursor by itself leaves a C atom a nm² in broken ligands, in K", "methods_and_checks": ["Our own mean-field simulations of thermal ALD on one face of the film, every 25 °C from 50 to 650 °C, with rate constants from plane-wave DFT: rev-vdW-DF2's structures and vibrations, and each functional's single points. Doses are 10 Pa of the precursor for 2 s and 100 Pa of each co-reactant for 10 s. optB88-vdW is close kin to rev-vdW-DF2, and RPBE has no dispersion, which can give a molecule a false barrier to landing. The model has only the film's own surface and buries free carbon only where a quantity says so, so it can miss the decomposition that ends a real window. It assumes that by-products never return, so that an uphill cycle can run, that a dose of Si or B limits itself, and that just one layer of a compound film can react in a cycle, and mixes freely. It also assumes that H and a co-reactant's own species don't crowd the precursor's, though in DFT's layers they do. Many windows rest on that, so a note gives rev-vdW-DF2's value with shared crowding where it differs. Each cycle has its own list of steps, whose choice can change a carbon-bearing precursor's growth hundreds of times, and decide whether there is any. A full layer can jam, since a step's products need their whole size in it, which can give a false lack of growth. Growth can be very sensitive to those sizes: making one residue 7% smaller cut one cycle's a hundredfold, and giving fragments that differ only in H their own sizes, in place of one, moved some onsets by over 200 K, in several functionals alike. Growth counts as the film's where it's near its composition, the precursor doesn't go on depositing with its residues, and no one foreign solid stays favoured, with over one atom a nm² of its foreign elements on the face, through all the doses (in unlimited growth, the precursor's) of the last cycle, or of most of the last ones where they swing. One usually is after some dose, so a real film may be impure. Growth doesn't count as self-limited where a longer dose of the precursor, or of a co-reactant with Al or Zn, was found to raise the deposit steeply, to several layers. All four functionals put every checked deposition from a halide, a carbonyl or RuO4 too far uphill, by about half of its enthalpy's mean size, so a lack of growth, or etching, may be false even where they agree. This model missed our pass mark against published processes (70% of each outcome right, and temperatures within 50 K, better than guessing their median and 75% in order). So did an earlier version, whose cases guided its changes. It ran at its own doses, on flat faces, and is fitted to no case, but wasn't built blind to any. Growth counted, self-limited or not, at any temperature that the paper tried, unless one foreign solid stayed favoured. The figures are rev-vdW-DF2's. Its new cases are too few for a pass. Of 6 processes that grew the metal, it grew it in 3, but all of those are just old cases with one more dose. In 6 that grew an oxide or a nitride, it grew no metal, but nothing else either. For 7 precursors, its temperatures of decomposition were a mean 219 K from the published ones (42% of the absolute temperature; +162 K with its sign), or 120 K (23%; +40 K) if their carbon can become graphite, against 85 K for guessing their median. Many of the published ones are only upper bounds, and one is disputed. On the old cases, which are no test of the changes, it grew the metal in 19 of the 24 that did (RPBE in 4, and rev-vdW-DF2 in 2 if every adsorbate crowds every other), and wrongly in 3 of the 11 that didn't. It was off by 78 K (16%; +58 K) in 18 lowest reported temperatures of growth, against 47 K for guessing, and by 267 K (50%; +255 K) in 8 of decomposition, or 126 K (24%; +37 K) with graphite, against 86 K. Temperatures outside 50 to 650 °C count as those ends, and without graphite 9 of the 15 precursors didn't decompose below 650 °C. Most of the processes that grew the metal burn the ligands of Ru, Rh or Ir, and none confirms the model's growth from a chloride, or of a silicide or an aluminide. The model also missed our pass mark on published processes for Co, Cu, Ni, Pt, W and four nitrides, with no silicide or aluminide among them. They were listed beforehand, but the model was then changed after runs on closely related cycles, and a few weren't calculated. In rev-vdW-DF2 it grew the metal in 13 of 15 that did (7 if every adsorbate crowds every other, and 4 in RPBE), though two of those were only a Cu precursor's own decomposition. The count stayed at 13 until more of nitrogen's steps were added, which made it 14, but that came after these results had been seen, so the gain is no test. It grew the metal in just 2 of 12 more that had been set aside as poorer tests. It grew a conducting nitride in 2 of 10 that did, and only from 450 °C. Of 28 that gave an oxide, another nitride or nothing, it wrongly grew the conductor in 11 (4 with that crowding), and nothing in 14. With O₂ or O₃ as the only co-reactant, all 12 processes of Co, Cu, Ni and W really gave oxides, but it gave the metal in 7. It was off by a mean 122 K (23% of the absolute temperature; +89 K with its sign) in 11 lowest reported temperatures of growth, most of all on the nitrides, against 79 K for guessing their median. In 11 temperatures of decomposition, many only bounds and none on Cu or Ni, it was off by 264 K (51%; +264 K), or 135 K (26%; +84 K) with graphite, against 66 K. Those figures count as 650 °C the 2 that didn't grow below that, and the 7 that didn't decompose (1 with graphite)."], "members": [{"member": "NiAl(100)", "note": "Perhaps lower in rev-vdW-DF2, r²SCAN+rVV10, optB88-vdW and RPBE. As the precursor lands, a ligand already lets go of much of its hold on the metal, so its binding includes that, and its first barriers aren't those of the whole molecule. Whether a search finds such a form is partly chance, and can make similar precursors' binding differ by over 2 eV. The precursor's carbon has no sink in the model's main runs, so any that stays shuts the face, and limits the growth by assumption. A lack of deposition by the precursor alone, or a window's upper end, is therefore no sign that it's stable. In the other limit, if its carbon can also become graphite with no barrier, which may be too easy, the precursor alone still stops up to 650 °C in rev-vdW-DF2. Other residues, or fragments that don't reach bare C, can still shut the face, so that is no sign of stability either. Near or below the simulated amounts of O*, DFT's layers rebuild the face or react, so their saturation is unsure, and a real face may go on reacting.", "rev-vdW-DF2": 323.0, "r²SCAN+rVV10": 323.0, "optB88-vdW": 323.0, "RPBE": 323.0}, {"member": "NiAl(110)", "note": "None up to 923 K in RPBE. Perhaps lower in rev-vdW-DF2, r²SCAN+rVV10 and optB88-vdW. The precursor's carbon has no sink in the model's main runs, so any that stays shuts the face, and limits the growth by assumption. A lack of deposition by the precursor alone, or a window's upper end, is therefore no sign that it's stable. In the other limit, if its carbon can also become graphite with no barrier, which may be too easy, the precursor alone still stops up to 650 °C in rev-vdW-DF2. Other residues, or fragments that don't reach bare C, can still shut the face, so that is no sign of stability either. Near or below the simulated amounts of O*, DFT's layers rebuild the face or react, so their saturation is unsure, and a real face may go on reacting.", "rev-vdW-DF2": 323.0, "r²SCAN+rVV10": 323.0, "optB88-vdW": 323.0}, {"member": "Ni₂Al₃(10-11)", "note": "Perhaps lower in rev-vdW-DF2, r²SCAN+rVV10, optB88-vdW and RPBE. As the precursor lands, a ligand already lets go of much of its hold on the metal, so its binding includes that, and its first barriers aren't those of the whole molecule. Whether a search finds such a form is partly chance, and can make similar precursors' binding differ by over 2 eV. The precursor's carbon has no sink in the model's main runs, so any that stays shuts the face, and limits the growth by assumption. A lack of deposition by the precursor alone, or a window's upper end, is therefore no sign that it's stable. In the other limit, if its carbon can also become graphite with no barrier, which may be too easy, the precursor alone still stops up to 650 °C in rev-vdW-DF2. Other residues, or fragments that don't reach bare C, can still shut the face, so that is no sign of stability either. Near or below the simulated amounts of O*, DFT's layers rebuild the face or react, so their saturation is unsure, and a real face may go on reacting.", "rev-vdW-DF2": 323.0, "r²SCAN+rVV10": 323.0, "optB88-vdW": 323.0, "RPBE": 323.0}], "agreement": {"margin": 25.0, "all methods but RPBE": {"on_each_member's_sign": {"agree": 3, "disagree": 0}, "on_each_pair's_order": {"agree": 0, "disagree": 0, "too_close_to_tell": 3}}, "all methods": {"on_each_member's_sign": {"agree": 3, "disagree": 0}, "on_each_pair's_order": {"agree": 0, "disagree": 0, "too_close_to_tell": 3}}, "r²SCAN+rVV10 against rev-vdW-DF2": {"on_each_member's_sign": {"agree": 3, "disagree": 0}, "on_each_pair's_order": {"agree": 0, "disagree": 0, "too_close_to_tell": 3}, "mean_difference": 0.0, "mean_absolute_difference_as_percent_of_the_mean_size": 0.0, "mean_absolute_difference_in_changes_between_members_as_percent_of_their_mean_size": null}, "optB88-vdW against rev-vdW-DF2": {"on_each_member's_sign": {"agree": 3, "disagree": 0}, "on_each_pair's_order": {"agree": 0, "disagree": 0, "too_close_to_tell": 3}, "mean_difference": 0.0, "mean_absolute_difference_as_percent_of_the_mean_size": 0.0, "mean_absolute_difference_in_changes_between_members_as_percent_of_their_mean_size": null}, "RPBE against rev-vdW-DF2": {"on_each_member's_sign": {"agree": 2, "disagree": 0}, "on_each_pair's_order": {"agree": 0, "disagree": 0, "too_close_to_tell": 1}, "mean_difference": 0.0, "mean_absolute_difference_as_percent_of_the_mean_size": 0.0, "mean_absolute_difference_in_changes_between_members_as_percent_of_their_mean_size": null}}}, {"quantity": "the width of the film's window of self-limited growth up to 400 °C, in K (25 for each temperature in it)", "methods_and_checks": ["Our own mean-field simulations of thermal ALD on one face of the film, every 25 °C from 50 to 650 °C, with rate constants from plane-wave DFT: rev-vdW-DF2's structures and vibrations, and each functional's single points. Doses are 10 Pa of the precursor for 2 s and 100 Pa of each co-reactant for 10 s. optB88-vdW is close kin to rev-vdW-DF2, and RPBE has no dispersion, which can give a molecule a false barrier to landing. The model has only the film's own surface and buries free carbon only where a quantity says so, so it can miss the decomposition that ends a real window. It assumes that by-products never return, so that an uphill cycle can run, that a dose of Si or B limits itself, and that just one layer of a compound film can react in a cycle, and mixes freely. It also assumes that H and a co-reactant's own species don't crowd the precursor's, though in DFT's layers they do. Many windows rest on that, so a note gives rev-vdW-DF2's value with shared crowding where it differs. Each cycle has its own list of steps, whose choice can change a carbon-bearing precursor's growth hundreds of times, and decide whether there is any. A full layer can jam, since a step's products need their whole size in it, which can give a false lack of growth. Growth can be very sensitive to those sizes: making one residue 7% smaller cut one cycle's a hundredfold, and giving fragments that differ only in H their own sizes, in place of one, moved some onsets by over 200 K, in several functionals alike. Growth counts as the film's where it's near its composition, the precursor doesn't go on depositing with its residues, and no one foreign solid stays favoured, with over one atom a nm² of its foreign elements on the face, through all the doses (in unlimited growth, the precursor's) of the last cycle, or of most of the last ones where they swing. One usually is after some dose, so a real film may be impure. Growth doesn't count as self-limited where a longer dose of the precursor, or of a co-reactant with Al or Zn, was found to raise the deposit steeply, to several layers. All four functionals put every checked deposition from a halide, a carbonyl or RuO4 too far uphill, by about half of its enthalpy's mean size, so a lack of growth, or etching, may be false even where they agree. This model missed our pass mark against published processes (70% of each outcome right, and temperatures within 50 K, better than guessing their median and 75% in order). So did an earlier version, whose cases guided its changes. It ran at its own doses, on flat faces, and is fitted to no case, but wasn't built blind to any. Growth counted, self-limited or not, at any temperature that the paper tried, unless one foreign solid stayed favoured. The figures are rev-vdW-DF2's. Its new cases are too few for a pass. Of 6 processes that grew the metal, it grew it in 3, but all of those are just old cases with one more dose. In 6 that grew an oxide or a nitride, it grew no metal, but nothing else either. For 7 precursors, its temperatures of decomposition were a mean 219 K from the published ones (42% of the absolute temperature; +162 K with its sign), or 120 K (23%; +40 K) if their carbon can become graphite, against 85 K for guessing their median. Many of the published ones are only upper bounds, and one is disputed. On the old cases, which are no test of the changes, it grew the metal in 19 of the 24 that did (RPBE in 4, and rev-vdW-DF2 in 2 if every adsorbate crowds every other), and wrongly in 3 of the 11 that didn't. It was off by 78 K (16%; +58 K) in 18 lowest reported temperatures of growth, against 47 K for guessing, and by 267 K (50%; +255 K) in 8 of decomposition, or 126 K (24%; +37 K) with graphite, against 86 K. Temperatures outside 50 to 650 °C count as those ends, and without graphite 9 of the 15 precursors didn't decompose below 650 °C. Most of the processes that grew the metal burn the ligands of Ru, Rh or Ir, and none confirms the model's growth from a chloride, or of a silicide or an aluminide. The model also missed our pass mark on published processes for Co, Cu, Ni, Pt, W and four nitrides, with no silicide or aluminide among them. They were listed beforehand, but the model was then changed after runs on closely related cycles, and a few weren't calculated. In rev-vdW-DF2 it grew the metal in 13 of 15 that did (7 if every adsorbate crowds every other, and 4 in RPBE), though two of those were only a Cu precursor's own decomposition. The count stayed at 13 until more of nitrogen's steps were added, which made it 14, but that came after these results had been seen, so the gain is no test. It grew the metal in just 2 of 12 more that had been set aside as poorer tests. It grew a conducting nitride in 2 of 10 that did, and only from 450 °C. Of 28 that gave an oxide, another nitride or nothing, it wrongly grew the conductor in 11 (4 with that crowding), and nothing in 14. With O₂ or O₃ as the only co-reactant, all 12 processes of Co, Cu, Ni and W really gave oxides, but it gave the metal in 7. It was off by a mean 122 K (23% of the absolute temperature; +89 K with its sign) in 11 lowest reported temperatures of growth, most of all on the nitrides, against 79 K for guessing their median. In 11 temperatures of decomposition, many only bounds and none on Cu or Ni, it was off by 264 K (51%; +264 K), or 135 K (26%; +84 K) with graphite, against 66 K. Those figures count as 650 °C the 2 that didn't grow below that, and the 7 that didn't decompose (1 with graphite)."], "members": [{"member": "NiAl(100)", "note": "As the precursor lands, a ligand already lets go of much of its hold on the metal, so its binding includes that, and its first barriers aren't those of the whole molecule. Whether a search finds such a form is partly chance, and can make similar precursors' binding differ by over 2 eV. The precursor's carbon has no sink in the model's main runs, so any that stays shuts the face, and limits the growth by assumption. A lack of deposition by the precursor alone, or a window's upper end, is therefore no sign that it's stable. In the other limit, if its carbon can also become graphite with no barrier, which may be too easy, the precursor alone still stops up to 650 °C in rev-vdW-DF2. Other residues, or fragments that don't reach bare C, can still shut the face, so that is no sign of stability either. At 100 and 375 °C in rev-vdW-DF2; 100 and 375 °C in optB88-vdW the cycles don't settle, but swing, and their mean is given. Such swings need the model's uniform layer, and may not be real. Near or below the simulated amounts of O*, DFT's layers rebuild the face or react, so their saturation is unsure, and a real face may go on reacting.", "rev-vdW-DF2": 0.0, "r²SCAN+rVV10": 0.0, "optB88-vdW": 0.0, "RPBE": 0.0}, {"member": "NiAl(110)", "note": "The precursor's carbon has no sink in the model's main runs, so any that stays shuts the face, and limits the growth by assumption. A lack of deposition by the precursor alone, or a window's upper end, is therefore no sign that it's stable. In the other limit, if its carbon can also become graphite with no barrier, which may be too easy, the precursor alone still stops up to 650 °C in rev-vdW-DF2. Other residues, or fragments that don't reach bare C, can still shut the face, so that is no sign of stability either. At 125 to 150 °C in rev-vdW-DF2 the cycles don't settle, but swing, and their mean is given. Such swings need the model's uniform layer, and may not be real. Near or below the simulated amounts of O*, DFT's layers rebuild the face or react, so their saturation is unsure, and a real face may go on reacting.", "rev-vdW-DF2": 0.0, "r²SCAN+rVV10": 0.0, "optB88-vdW": 0.0, "RPBE": 0.0}, {"member": "Ni₂Al₃(10-11)", "note": "As the precursor lands, a ligand already lets go of much of its hold on the metal, so its binding includes that, and its first barriers aren't those of the whole molecule. Whether a search finds such a form is partly chance, and can make similar precursors' binding differ by over 2 eV. The precursor's carbon has no sink in the model's main runs, so any that stays shuts the face, and limits the growth by assumption. A lack of deposition by the precursor alone, or a window's upper end, is therefore no sign that it's stable. In the other limit, if its carbon can also become graphite with no barrier, which may be too easy, the precursor alone still stops up to 650 °C in rev-vdW-DF2. Other residues, or fragments that don't reach bare C, can still shut the face, so that is no sign of stability either. Near or below the simulated amounts of O*, DFT's layers rebuild the face or react, so their saturation is unsure, and a real face may go on reacting.", "rev-vdW-DF2": 0.0, "r²SCAN+rVV10": 0.0, "optB88-vdW": 0.0, "RPBE": 0.0}], "agreement": {"margin": 25.0, "all methods but RPBE": {"on_each_member's_sign": {"agree": 0, "disagree": 0, "too_close_to_tell": 3}, "on_each_pair's_order": {"agree": 0, "disagree": 0, "too_close_to_tell": 3}}, "all methods": {"on_each_member's_sign": {"agree": 0, "disagree": 0, "too_close_to_tell": 3}, "on_each_pair's_order": {"agree": 0, "disagree": 0, "too_close_to_tell": 3}}, "r²SCAN+rVV10 against rev-vdW-DF2": {"on_each_member's_sign": {"agree": 0, "disagree": 0, "too_close_to_tell": 3}, "on_each_pair's_order": {"agree": 0, "disagree": 0, "too_close_to_tell": 3}, "mean_difference": 0.0, "mean_absolute_difference_as_percent_of_the_mean_size": null, "mean_absolute_difference_in_changes_between_members_as_percent_of_their_mean_size": null}, "optB88-vdW against rev-vdW-DF2": {"on_each_member's_sign": {"agree": 0, "disagree": 0, "too_close_to_tell": 3}, "on_each_pair's_order": {"agree": 0, "disagree": 0, "too_close_to_tell": 3}, "mean_difference": 0.0, "mean_absolute_difference_as_percent_of_the_mean_size": null, "mean_absolute_difference_in_changes_between_members_as_percent_of_their_mean_size": null}, "RPBE against rev-vdW-DF2": {"on_each_member's_sign": {"agree": 0, "disagree": 0, "too_close_to_tell": 3}, "on_each_pair's_order": {"agree": 0, "disagree": 0, "too_close_to_tell": 3}, "mean_difference": 0.0, "mean_absolute_difference_as_percent_of_the_mean_size": null, "mean_absolute_difference_in_changes_between_members_as_percent_of_their_mean_size": null}}}]}